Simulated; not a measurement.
{"material": "I4/mmm TiGa₃(001) on Fm-3m PbSe(100)", "family": "metals on semiconductors and insulators", "design": {"substrate": "PbSe", "film": "TiGa3", "fit": 1}, "method": "One abrupt interface between two stoichiometric slabs in vacuum, at 0 K, with the film strained to the substrate. Indices are on the axes of each space group's standard setting. Each crystal was relaxed beforehand in r²SCAN+rVV10 in VASP. The learned potential PET-MAD ranked its faces and endings, and with D3 chose the arrangement, and but for magnetic metals and some other magnets set the film's thinning and inner displacements and each slab's far face, which DFT holds as they are. r²SCAN+rVV10 in our DFT code (PAW, 480 eV, dipole correction) relaxed up to 6 Å on each side of the interface, and the same atoms of each slab alone, for up to three pairs of endings. The values are those of the pair with the highest work of separation less the cost of its two cuts, which is the potential's less what the bare slabs gain in DFT. Band edges are those of the unstrained bulk crystals in HSE06, plus any spin–orbit shift, lined up by the atoms' potentials in each slab's middle, and followed to the interface along any field there. The spin–orbit shifts of PbSe are HSE06's own, on that build. They're how far the whole zone's edges move, against the mean potential, when the coupling is turned on.", "check_against_measurements": {"summary": "The barriers were compared with published measurements on 249 pairs, whatever face was measured and with a pair's two barriers related by its measured gap, and were 0.45 eV off for electrons and 0.53 for holes (root mean square), with the largest misses on wide gaps. Their differences between two substrates under one metal beat predicting none, though for electrons only narrowly without the gaps of over 5 eV, but those between two metals on one substrate didn't: they were 0.44 eV off against 0.38, though 70% of those measured at 0.2 eV or more had the right sign. The works were compared with those of 62 pairs, mostly from liquid drops on ceramics or glass and then raised by 28% (the median by which the solid metals' calculated surface energies exceed their liquids' measured surface tensions), and were 0.76 J/m² too high on average, most of all on nitrides, SiC and diamond, and their differences were worse than predicting none (1.04 against 0.54 J/m²). The dipole is unchecked. Where two metals' barriers were calculated to differ by 0.65 eV or more, the measured difference was typically a third of that, so a ranking of metals is the calculation's, and may not hold in real contacts. The 25 electron barriers that were calculated at 0.6 eV or less, with 1.5 eV or more for holes, were 0.5 eV too low on average. About a fifth of the library was added after this comparison: most of its magnets, ordered alloys and semimetals, every crystal of over 24 atoms, and those with Pr, Nd or a noble gas. Eleven electron barriers with those metals, seven of them Cr's, were then 0.77 eV off, or 0.43 without Cr on BN, which was 2.2 eV too low. Three more were stopped unfinished.", "properties": {"electron barrier": {"bar": "missed, with an error in a change of substrate of 0.63 eV, against a bar of 0.40 and 1.31 for predicting no change", "least_change_taken_as_resolved": "0.65 eV"}, "hole barrier": {"bar": "missed, with an error in a change of substrate of 0.80 eV, against a bar of 0.40 and 1.71 for predicting no change", "least_change_taken_as_resolved": "0.8 eV"}}, "failed": {"a barrier's change between two metals on one substrate": "an error of 0.44 eV, against a bar of 0.40 and 0.38 for predicting no change", "work of separation": "an error in a change of 1.04 J/m², against a bar of 0.45 and 0.54 for predicting no change"}}, "known_limit": "Against measurements of liquid metals on crystals with a gap, this method's works of separation did worse than predicting no change. They are those of ideal, clean faces, and can be many times the measured ones, above all on diamond, SiC and nitrides. Our DFT code often warns that a k-mesh, which is shifted off Γ, lacks the crystal's symmetry. For 107 bulk crystals with that warning, the HSE06 gaps were within 0.1 eV of VASP's. Its effect on the slabs is untested.", "warnings": ["Nothing tests how far the two crystals would react in time, or whether this interface could be grown. Other faces, endings or oxygen contents can give very different values."], "caution": "Some of these results are doubtful; see the notes after them.", "substrate": {"formula": "PbSe", "space_group": "Fm-3m", "lattice_lengths_A": [6.145, 6.145, 6.145], "face": "(100)", "cells_in_the_ending": 1, "outer_planes_before_relaxing": "PbSe, PbSe at 3.1 Å", "on_the_relaxed_bare_face": "each element's outermost atom lies at a depth of 0.0 Å for Se and 0.0 Å for Pb", "hse06_gap_eV": 0.15, "r2scan_rvv10_gap_without_spin_orbit_coupling_eV": 0.57, "spin_orbit_coupling_included": true, "bare_ionisation_energy_eV": 4.46, "bare_electron_affinity_eV": 4.3}, "film": {"formula": "TiGa3", "space_group": "I4/mmm", "lattice_lengths_A": [3.751, 3.751, 8.709], "face": "(001)", "cells_in_the_ending": 1, "outer_planes_before_relaxing": "TiGa, Ga₂ at 2.2 Å", "on_the_relaxed_bare_face": "each element's outermost atom lies at a depth of 0.0 Å for Ga and 0.3 Å for Ti", "note": "The lattice lengths are the unstrained crystal's, and the bare levels the strained film's.", "bare_work_function_eV": 4.18}, "fit": "5 cells of TiGa₃(001) on 4 of PbSe(100), with [2-10] along [011], in 75.5 Å² and 124 atoms; the film is strained by +3.6% and +3.6% in the plane and −2.1% along its normal", "values": {"electron_barrier_eV": null, "hole_barrier_eV": null, "work_of_separation_J_per_m2": 1.41, "shortest_distance_across_A": 2.51, "interface_dipole_eV": null}, "standard_errors": {"electron_barrier_eV": null, "hole_barrier_eV": null, "interface_dipole_eV": null}, "definitions": {"electron_barrier_eV": "The substrate's conduction edge less the Fermi level.", "hole_barrier_eV": "The Fermi level less the substrate's valence edge.", "work_of_separation_J_per_m2": "The energy to part the interface into two relaxed slabs, with the film still strained.", "shortest_distance_across_A": "The shortest distance between an atom of the substrate and one of the film.", "interface_dipole_eV": "How far joining raises the film's levels against the substrate's, from where a common vacuum level puts them.", "standard_errors": "Rough allowances for tied endings, a field in a slab, charge in r²SCAN's bands or a semimetal's gap on the k-mesh. They aren't statistical, and leave out the method's own error."}, "search": ["the learned potential PET-MAD, with D3's dispersion, relaxed 32 placings of 2 pairs of endings, and has a work of separation of 1.64 J/m² for this one", "PbSe ends, before relaxing and in one cell of its face, in PbSe, PbSe at 3.1 Å", "TiGa₃ ends, before relaxing and in one cell of its face, in TiGa, Ga₂ at 2.2 Å"], "other_endings": null, "bonding": "shortest distance across 2.51 Å (Ti–Se, the film's atom first); contacts within 1.17 times their covalent radii and 0.7 Å of both atoms' shortest: Ti–Se 10.6 per nm² at 2.51–2.97 Å, Ga–Se 2.6 per nm² at 2.66–2.67 Å, Ti–Pb 5.3 per nm² at 2.98–3.19 Å, Ga–Pb 5.3 per nm² at 3.02–3.09 Å", "structure": {"cell_A": [[8.69, 0.0, 0.0], [0.0, 8.69, 0.0], [0.0, 0.0, 48.0]], "symbols": "Pb Se Pb Se Pb Se Pb Se Pb Se Pb Se Pb Se Pb Se Pb Se Pb Se Pb Se Pb Se Pb Se Pb Se Pb Se Pb Se Pb Se Pb Se Pb Se Pb Se Pb Se Pb Se Pb Se Pb Se Pb Se Pb Se Pb Se Pb Se Pb Se Pb Se Pb Se Pb Se Ga Ga Ti Ga Ga Ga Ti Ga Ga Ga Ti Ga Ga Ga Ti Ga Ga Ga Ti Ga Ga Ga Ti Ga Ga Ga Ti Ga Ga Ga Ti Ga Ga Ga Ti Ga Ga Ga Ti Ga Ga Ga Ti Ga Ga Ga Ti Ga Ga Ga Ti Ga Ga Ga Ti Ga Ga Ga Ti Ga", "substrate_atoms": 64, "positions_from_the_learned_potential_A": [[2.17, 2.17, 6.77], [8.69, 8.68, 6.75], [8.69, 8.69, 9.64], [2.17, 2.17, 9.65], [2.17, 2.17, 12.85], [0.0, 0.0, 12.85], [0.0, 0.0, 15.93], [2.17, 2.17, 15.93], [2.17, 2.17, 19.0], [0.0, 0.0, 19.0], [0.0, 0.0, 22.07], [2.17, 2.17, 22.07], [2.21, 2.17, 25.05], [8.67, 0.02, 25.0], [2.03, 0.63, 28.12], [4.67, 2.59, 28.69], [2.17, 6.52, 6.77], [8.69, 4.34, 6.75], [8.69, 4.34, 9.64], [2.17, 6.51, 9.65], [2.17, 6.52, 12.85], [0.0, 4.35, 12.85], [0.0, 4.35, 15.93], [2.17, 6.52, 15.93], [2.17, 6.52, 19.0], [0.0, 4.35, 19.0], [0.0, 4.35, 22.07], [2.17, 6.52, 22.07], [2.26, 6.5, 25.06], [8.68, 4.32, 25.06], [1.81, 3.9, 28.06], [3.68, 6.11, 28.69], [6.51, 2.17, 6.77], [4.34, 8.68, 6.75], [4.34, 8.69, 9.64], [6.51, 2.17, 9.65], [6.52, 2.17, 12.85], [4.35, 0.0, 12.85], [4.35, 0.0, 15.93], [6.52, 2.17, 15.93], [6.52, 2.17, 19.0], [4.35, 0.0, 19.0], [4.35, 0.0, 22.07], [6.52, 2.17, 22.07], [6.59, 2.16, 25.06], [4.33, 8.67, 25.09], [6.27, 7.99, 28.12], [7.97, 1.84, 28.63], [6.51, 6.52, 6.77], [4.34, 4.34, 6.75], [4.34, 4.34, 9.64], [6.51, 6.51, 9.65], [6.52, 6.52, 12.85], [4.35, 4.35, 12.85], [4.35, 4.35, 15.93], [6.52, 6.52, 15.93], [6.52, 6.52, 19.0], [4.35, 4.35, 19.0], [4.35, 4.35, 22.07], [6.52, 6.52, 22.07], [6.54, 6.55, 25.05], [4.33, 4.36, 25.01], [6.63, 4.71, 28.07], [0.36, 6.77, 28.65], [4.17, 8.68, 41.25], [1.56, 0.86, 41.25], [2.43, 7.8, 39.1], [3.3, 1.72, 39.16], [1.56, 0.85, 37.03], [4.17, 8.67, 37.03], [3.31, 1.72, 34.88], [2.43, 7.8, 34.96], [4.17, 8.67, 32.75], [1.57, 0.85, 32.83], [4.18, 4.34, 30.57], [3.18, 1.59, 30.72], [5.91, 5.2, 41.25], [3.3, 6.07, 41.25], [4.17, 4.33, 39.1], [5.04, 6.94, 39.16], [3.3, 6.07, 37.03], [5.91, 5.19, 37.03], [5.03, 6.93, 34.88], [4.17, 4.33, 34.95], [5.86, 5.26, 32.8], [3.31, 6.08, 32.76], [5.97, 1.06, 30.53], [5.16, 7.07, 30.74], [0.69, 6.94, 41.25], [6.78, 7.81, 41.25], [7.64, 6.06, 39.1], [8.52, 8.67, 39.16], [6.78, 7.8, 37.03], [0.69, 6.93, 37.03], [8.51, 8.67, 34.9], [7.64, 6.07, 34.98], [0.71, 6.9, 32.81], [6.77, 7.81, 32.84], [0.63, 2.53, 30.68], [8.51, 8.67, 30.89], [2.43, 3.46, 41.25], [8.51, 4.34, 41.25], [0.69, 2.59, 39.1], [1.56, 5.2, 39.16], [8.51, 4.33, 37.03], [2.43, 3.46, 37.03], [1.57, 5.2, 34.89], [0.7, 2.59, 34.98], [2.48, 3.39, 32.79], [8.52, 4.33, 32.86], [2.36, 7.59, 30.53], [1.54, 5.02, 30.88], [7.65, 1.73, 41.25], [5.04, 2.6, 41.25], [5.91, 0.85, 39.1], [6.78, 3.46, 39.16], [5.04, 2.59, 37.03], [7.64, 1.72, 37.03], [6.77, 3.45, 34.89], [5.9, 0.85, 34.96], [7.63, 1.74, 32.81], [5.03, 2.57, 32.76], [7.7, 6.12, 30.7], [6.8, 3.63, 30.9]], "relaxed_positions_A": [[2.17, 2.17, 6.77], [8.69, 8.68, 6.75], [8.69, 8.69, 9.64], [2.17, 2.17, 9.65], [2.17, 2.17, 12.85], [0.0, 0.0, 12.85], [0.0, 0.0, 15.93], [2.17, 2.17, 15.93], [2.17, 2.17, 19.0], [0.0, 0.0, 19.0], [0.0, 0.0, 22.07], [2.17, 2.17, 22.07], [2.22, 2.16, 25.0], [8.67, 0.01, 24.99], [1.95, 0.52, 28.08], [4.72, 2.54, 28.65], [2.17, 6.52, 6.77], [8.69, 4.34, 6.75], [8.69, 4.34, 9.64], [2.17, 6.51, 9.65], [2.17, 6.52, 12.85], [0.0, 4.35, 12.85], [0.0, 4.35, 15.93], [2.17, 6.52, 15.93], [2.17, 6.52, 19.0], [0.0, 4.35, 19.0], [0.0, 4.35, 22.07], [2.17, 6.52, 22.07], [2.24, 6.5, 25.03], [8.67, 4.33, 25.06], [1.92, 3.81, 28.04], [3.64, 6.13, 28.63], [6.51, 2.17, 6.77], [4.34, 8.68, 6.75], [4.34, 8.69, 9.64], [6.51, 2.17, 9.65], [6.52, 2.17, 12.85], [4.35, 0.0, 12.85], [4.35, 0.0, 15.93], [6.52, 2.17, 15.93], [6.52, 2.17, 19.0], [4.35, 0.0, 19.0], [4.35, 0.0, 22.07], [6.52, 2.17, 22.07], [6.57, 2.16, 25.03], [4.33, 8.68, 25.08], [6.38, 8.12, 28.09], [8.03, 1.92, 28.61], [6.51, 6.52, 6.77], [4.34, 4.34, 6.75], [4.34, 4.34, 9.64], [6.51, 6.51, 9.65], [6.52, 6.52, 12.85], [4.35, 4.35, 12.85], [4.35, 4.35, 15.93], [6.52, 6.52, 15.93], [6.52, 6.52, 19.0], [4.35, 4.35, 19.0], [4.35, 4.35, 22.07], [6.52, 6.52, 22.07], [6.56, 6.53, 25.0], [4.33, 4.35, 25.01], [6.45, 4.83, 28.05], [0.33, 6.71, 28.63], [4.18, 8.67, 41.28], [1.57, 0.86, 41.27], [2.44, 7.8, 39.12], [3.31, 1.72, 39.18], [1.57, 0.85, 37.06], [4.17, 8.67, 37.06], [3.31, 1.73, 34.88], [2.44, 7.81, 34.95], [4.17, 8.67, 32.76], [1.6, 0.86, 32.83], [4.18, 4.33, 30.57], [3.21, 1.58, 30.62], [5.91, 5.2, 41.28], [3.31, 6.07, 41.27], [4.18, 4.32, 39.12], [5.05, 6.93, 39.18], [3.31, 6.06, 37.06], [5.91, 5.19, 37.06], [5.04, 6.91, 34.88], [4.17, 4.32, 34.95], [5.87, 5.23, 32.8], [3.31, 6.08, 32.76], [5.97, 1.04, 30.56], [5.14, 7.07, 30.63], [0.7, 6.94, 41.28], [6.78, 7.81, 41.27], [7.65, 6.06, 39.12], [8.52, 8.67, 39.18], [6.78, 7.8, 37.06], [0.7, 6.93, 37.06], [8.52, 8.67, 34.9], [7.65, 6.06, 34.97], [0.71, 6.91, 32.8], [6.75, 7.79, 32.84], [0.67, 2.5, 30.66], [8.52, 8.67, 30.9], [2.44, 3.46, 41.28], [8.52, 4.33, 41.27], [0.7, 2.58, 39.12], [1.57, 5.19, 39.18], [8.52, 4.32, 37.06], [2.44, 3.45, 37.06], [1.57, 5.2, 34.9], [0.7, 2.58, 34.97], [2.48, 3.41, 32.8], [8.52, 4.32, 32.86], [2.37, 7.61, 30.56], [1.55, 5.02, 30.86], [7.65, 1.72, 41.28], [5.05, 2.59, 41.27], [5.91, 0.85, 39.12], [6.78, 3.45, 39.18], [5.04, 2.59, 37.06], [7.65, 1.71, 37.06], [6.78, 3.44, 34.9], [5.9, 0.84, 34.95], [7.64, 1.74, 32.8], [5.03, 2.56, 32.76], [7.68, 6.14, 30.67], [6.8, 3.62, 30.87]], "largest_force_eV_per_A": 0.029}, "notes_on_the_results": {"warnings": ["Spin–orbit coupling may close or invert PbSe's gap, so its edges may be out by a few tenths of an eV.", "The joined cell has rearranged, moving an atom of Se in PbSe by 2.6 Å, and another search could end elsewhere.", "The comparison with measurements had no search of the whole zone, and took every spin–orbit shift from r²SCAN, so it doesn't test how the edges of PbSe are found here."], "why_null": "Values of electron_barrier_eV, hole_barrier_eV, interface_dipole_eV and other_endings that aren't known to be sound are left out."}, "run_times": ["structure search with the learned potential PET-MAD and D3 (124 atoms): 169 s on 16 vCPUs (AMD EPYC).", "r²SCAN+rVV10 potentials and edges of a bulk crystal in our DFT code (2 atoms): 4 s on 16 vCPUs (AMD EPYC).", "HSE06 band edges of a bulk crystal in our DFT code (2 atoms): 6 s on 16 vCPUs (AMD EPYC).", "r²SCAN+rVV10 relaxation of a slab in our DFT code, 5 runs (60 to 124 atoms): 54 to 400 s each on 16 vCPUs (AMD EPYC, Intel Xeon).", "r²SCAN+rVV10 single point of a slab in our DFT code, 5 runs (60 to 124 atoms): 45 to 952 s each on 16 vCPUs (AMD EPYC, Intel Xeon).", "HSE06 band edges of PbSe, at listed points and over the zone, in our DFT code (2 atoms): 9 s on 16 vCPUs (Intel Xeon).", "HSE06 band edges of PbSe over the zone, without and with spin–orbit coupling, each started from r²SCAN, in our DFT code (2 atoms): 41 s on 16 vCPUs (Intel Xeon)."]}